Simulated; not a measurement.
{"material": "P-3m1 SrMg₂Sb₂(0001) on Fm-3m AgBr(111)", "family": "junctions of semiconductors and insulators", "design": {"substrate": "AgBr", "film": "SrMg2Sb2", "fit": 1}, "method": "One abrupt interface between two stoichiometric slabs in vacuum, at 0 K, with the film strained to the substrate. Indices are on the axes of each space group's standard setting. Each crystal was relaxed beforehand in r²SCAN+rVV10 in VASP. The learned potential PET-MAD ranked its faces and endings, and with D3 chose the arrangement, and but for magnetic metals and some other magnets set the film's thinning and inner displacements and each slab's far face, which DFT holds as they are. r²SCAN+rVV10 in our DFT code (PAW, 480 eV, dipole correction) relaxed up to 6 Å on each side of the interface, and the same atoms of each slab alone, for up to three pairs of endings. The values are those of the pair with the highest work of separation less the cost of its two cuts, which is the potential's less what the bare slabs gain in DFT. Band edges are those of the unstrained bulk crystals in HSE06, plus any spin–orbit shift from r²SCAN in VASP, lined up by the atoms' potentials in each slab's middle, and followed to the interface along any field there.", "check_against_measurements": {"summary": "The valence offsets were compared with published measurements on 103 pairs, whatever face was measured, and the conduction offsets on 40, many of them derived from measured gaps. They were 0.91 and 0.93 eV off (root mean square). Half of the valence offsets were within 0.38 eV, but 19 missed by over 1 eV, and the worst by 3.9 eV. Sorted afterwards, those with a face that is said to be made neutral by a partly filled plane, or with a warning of a field, did no better than predicting no change, and those with a gap of over 6 eV were about 1.2 eV off. The work and the dipole are unchecked. About a fifth of the library was added after this comparison: most of its magnets, ordered alloys and semimetals, every crystal of over 24 atoms, and those with Pr, Nd or a noble gas.", "properties": {"valence offset": {"bar": "missed, with a mean error in a change of 0.92 eV, against a bar of 0.35 and 1.76 for predicting no change", "least_change_taken_as_resolved": "0.95 eV"}, "conduction offset": {"bar": "missed, with a mean error in a change of 0.70 eV, against a bar of 0.35 and 1.42 for predicting no change", "least_change_taken_as_resolved": "0.95 eV"}}}, "known_limit": "Our DFT code often warns that a k-mesh, which is shifted off Γ, lacks the crystal's symmetry. For 107 bulk crystals with that warning, the HSE06 gaps were within 0.1 eV of VASP's. Its effect on the slabs is untested.", "warnings": ["Nothing tests how far the two crystals would react in time, or whether this interface could be grown. Other faces, endings or oxygen contents can give very different values."], "caution": "Some of these results are doubtful; see the notes after them.", "substrate": {"formula": "AgBr", "space_group": "Fm-3m", "lattice_lengths_A": [5.74, 5.74, 5.74], "face": "(111)", "cells_in_the_ending": 2, "outer_planes_before_relaxing": "Ag, Br₂ at 1.7 Å", "on_the_relaxed_bare_face": "each element's outermost atom lies at a depth of 0.0 Å for Br and 0.7 Å for Ag", "hse06_gap_eV": 1.94, "r2scan_rvv10_gap_without_spin_orbit_coupling_eV": 1.24, "spin_orbit_coupling_included": true, "bare_ionisation_energy_eV": 6.62, "bare_electron_affinity_eV": 4.67}, "film": {"formula": "SrMg2Sb2", "space_group": "P-3m1", "lattice_lengths_A": [4.714, 4.714, 7.824], "face": "(0001)", "cells_in_the_ending": 1, "outer_planes_before_relaxing": "Mg, Sb at 0.9 Å, Sr at 2.9 Å", "on_the_relaxed_bare_face": "each element's outermost atom lies at a depth of 0.0 Å for Mg, 0.6 Å for Sb and 2.7 Å for Sr", "note": "The lattice lengths are the unstrained crystal's, and the bare levels the strained film's.", "hse06_gap_eV": 1.29, "r2scan_rvv10_gap_without_spin_orbit_coupling_eV": 1.3, "spin_orbit_coupling_included": true, "bare_ionisation_energy_eV": 4.0, "bare_electron_affinity_eV": 2.71}, "fit": "3 cells of SrMg₂Sb₂(0001) on 4 of AgBr(111), with [01-10] along [10-1], in 57.1 Å² and 101 atoms; the film is strained by −0.6% and −0.6% in the plane and +0.4% along its normal", "values": {"valence_offset_eV": 1.58, "conduction_offset_eV": 0.93, "work_of_separation_J_per_m2": 0.98, "shortest_distance_across_A": 2.66, "interface_dipole_eV": -1.03, "alignment": "staggered (type II), with the lower conduction edge in AgBr and the higher valence edge in SrMg₂Sb₂"}, "standard_errors": {}, "definitions": {"valence_offset_eV": "The film's valence edge less the substrate's.", "conduction_offset_eV": "The film's conduction edge less the substrate's.", "work_of_separation_J_per_m2": "The energy to part the interface into two relaxed slabs, with the film still strained.", "shortest_distance_across_A": "The shortest distance between an atom of the substrate and one of the film.", "interface_dipole_eV": "How far joining raises the film's levels against the substrate's, from where a common vacuum level puts them."}, "search": ["the learned potential PET-MAD, with D3's dispersion, relaxed 32 placings of 2 pairs of endings, and has a work of separation of 1.00 J/m² for this one", "AgBr(111) is made neutral by a partly filled outer plane, and ends, before relaxing and in 2 cells of its face, in Ag, Br₂ at 1.7 Å", "SrMg₂Sb₂ ends, before relaxing and in one cell of its face, in Mg, Sb at 0.9 Å, Sr at 2.9 Å"], "other_endings": ["in the same DFT with AgBr ending in Br, Ag₂ at 1.7 Å, which ranks 0.33 J/m² behind: valence offset +1.03 eV, conduction offset +0.38 eV, dipole −1.43 eV and work of separation 0.71 J/m², with a bare ionisation energy of 6.46 eV for AgBr and Mg–Br nearest across (its joined cell's furthest atom, of Br, moved 3.55 Å; less sure, for a rearranged joined cell and a rearranged bare slab)"], "bonding": "shortest distance across 2.66 Å (Mg–Br, the film's atom first); contacts within 1.17 times their covalent radii and 0.7 Å of both atoms' shortest: Mg–Br 7.0 per nm² at 2.66–2.86 Å, Sb–Ag 7.0 per nm² at 2.69–2.90 Å, Mg–Ag 8.8 per nm² at 2.80–2.93 Å, Sr–Ag 1.8 per nm² at 3.21 Å", "structure": {"cell_A": [[-8.117, 0.0, 0.0], [4.059, -7.03, 0.0], [0.0, 0.0, 57.6]], "symbols": "Ag Br Br Ag Ag Br Br Ag Ag Br Br Ag Ag Br Br Ag Ag Br Br Ag Ag Br Br Ag Ag Br Br Ag Ag Br Br Ag Ag Br Br Ag Ag Br Br Ag Ag Br Br Ag Ag Br Br Ag Ag Br Br Ag Ag Br Br Ag Mg Sb Sr Sb Mg Mg Sb Sr Sb Mg Mg Sb Sr Sb Mg Mg Sb Sr Sb Mg Mg Sb Sr Sb Mg Mg Sb Sr Sb Mg Mg Sb Sr Sb Mg Mg Sb Sr Sb Mg Mg Sb Sr Sb Mg", "substrate_atoms": 56, "positions_from_the_learned_potential_A": [[-1.89, -1.11, 6.85], [-4.08, -2.38, 7.03], [0.54, -2.05, 6.65], [-6.06, -3.51, 8.71], [-2.06, -3.55, 8.55], [-2.03, -1.17, 10.32], [-4.06, -4.69, 10.41], [-4.06, -2.34, 12.03], [0.0, -2.34, 12.03], [-6.09, -3.51, 13.68], [-2.03, -3.51, 13.68], [-2.03, -1.17, 15.34], [-4.06, -4.69, 15.34], [-4.06, -2.34, 17.0], [0.0, -2.34, 17.0], [2.03, -3.51, 18.65], [-2.03, -3.51, 18.65], [-2.03, -1.17, 20.31], [-4.06, -4.69, 20.31], [-4.06, -2.34, 21.97], [-0.0, -2.34, 21.97], [2.02, -3.51, 23.63], [-2.01, -3.5, 23.65], [-2.19, -1.12, 25.29], [-3.82, -4.9, 25.27], [-4.32, -2.69, 26.89], [-0.27, -1.99, 27.01], [-2.43, -3.77, 29.46], [0.14, -4.62, 6.85], [-2.05, -5.89, 7.03], [2.57, -5.57, 6.65], [-4.03, -7.03, 8.71], [-4.09, -0.04, 8.55], [0.0, -4.68, 10.32], [-6.09, -1.17, 10.41], [-2.03, -5.86, 12.03], [2.03, -5.86, 12.03], [-8.12, -0.0, 13.68], [-4.06, -0.0, 13.68], [0.0, -4.69, 15.34], [-6.09, -1.17, 15.34], [-2.03, -5.86, 17.0], [2.03, -5.86, 17.0], [-8.12, -0.0, 18.65], [-4.06, 0.0, 18.65], [0.0, -4.69, 20.31], [-6.09, -1.17, 20.31], [-2.03, -5.86, 21.97], [2.03, -5.86, 21.97], [-0.01, -0.01, 23.63], [-0.01, -7.01, 23.72], [0.03, -4.45, 25.39], [-6.17, -1.19, 25.34], [-1.73, -5.91, 27.06], [2.07, -5.55, 27.02], [-3.15, -0.54, 28.16], [-3.75, -6.15, 50.95], [-5.1, -3.81, 50.38], [1.67, -6.15, 48.26], [-3.75, -6.15, 46.26], [-5.1, -3.81, 45.36], [-3.75, -6.15, 43.36], [-5.1, -3.81, 42.45], [1.66, -6.15, 40.43], [-3.75, -6.15, 38.4], [-5.1, -3.81, 37.5], [-3.75, -6.15, 35.5], [-5.1, -3.81, 34.6], [1.66, -6.14, 32.56], [-3.8, -6.05, 30.59], [-5.35, -3.96, 29.16], [-3.75, -1.46, 50.95], [-1.04, -6.15, 50.38], [-6.45, -1.46, 48.26], [-3.75, -1.46, 46.26], [-1.04, -6.15, 45.36], [-3.75, -1.46, 43.36], [-1.04, -6.15, 42.45], [-6.45, -1.46, 40.43], [-3.75, -1.46, 38.4], [-1.04, -6.15, 37.5], [-3.75, -1.46, 35.5], [-1.04, -6.15, 34.6], [-6.49, -1.47, 32.53], [-3.75, -1.53, 30.57], [-1.14, -6.24, 29.63], [0.31, -3.81, 50.95], [-1.04, -1.47, 50.38], [-2.39, -3.81, 48.26], [0.31, -3.81, 46.26], [-1.04, -1.46, 45.36], [0.31, -3.81, 43.36], [-1.04, -1.46, 42.45], [-2.39, -3.81, 40.43], [0.31, -3.81, 38.4], [-1.04, -1.46, 37.5], [0.31, -3.81, 35.5], [-1.04, -1.46, 34.6], [-2.37, -3.82, 32.67], [0.28, -3.85, 30.54], [-0.74, -1.4, 29.54]], "relaxed_positions_A": [[-1.89, -1.11, 6.85], [-4.08, -2.38, 7.03], [0.54, -2.05, 6.65], [-6.06, -3.51, 8.71], [-2.06, -3.55, 8.55], [-2.03, -1.17, 10.32], [-4.06, -4.69, 10.41], [-4.06, -2.34, 12.03], [0.0, -2.34, 12.03], [-6.09, -3.51, 13.68], [-2.03, -3.51, 13.68], [-2.03, -1.17, 15.34], [-4.06, -4.69, 15.34], [-4.06, -2.34, 17.0], [0.0, -2.34, 17.0], [2.03, -3.51, 18.65], [-2.03, -3.51, 18.65], [-2.03, -1.17, 20.31], [-4.06, -4.69, 20.31], [-4.06, -2.34, 21.97], [0.0, -2.34, 21.97], [2.0, -3.52, 23.59], [-2.01, -3.53, 23.64], [-2.2, -1.12, 25.27], [-3.87, -4.88, 25.28], [-4.34, -2.65, 26.83], [-0.29, -2.0, 26.96], [-2.42, -3.76, 29.49], [0.14, -4.62, 6.85], [-2.05, -5.89, 7.03], [2.57, -5.57, 6.65], [-4.03, -7.03, 8.71], [-4.09, -0.04, 8.55], [0.0, -4.68, 10.32], [-6.09, -1.17, 10.41], [-2.03, -5.86, 12.03], [2.03, -5.86, 12.03], [-8.12, 0.0, 13.68], [-4.06, 0.0, 13.68], [0.0, -4.69, 15.34], [-6.09, -1.17, 15.34], [-2.03, -5.86, 17.0], [2.03, -5.86, 17.0], [-8.12, 0.0, 18.65], [-4.06, 0.0, 18.65], [0.0, -4.69, 20.31], [-6.09, -1.17, 20.31], [-2.03, -5.86, 21.97], [2.03, -5.86, 21.97], [0.0, 0.0, 23.61], [0.0, -7.03, 23.67], [0.03, -4.46, 25.38], [-6.18, -1.19, 25.3], [-1.73, -5.93, 26.99], [2.06, -5.55, 26.99], [-3.1, -0.57, 28.13], [-3.75, -6.14, 50.98], [-5.1, -3.8, 50.41], [1.67, -6.14, 48.3], [-3.74, -6.14, 46.3], [-5.1, -3.8, 45.39], [-3.74, -6.14, 43.39], [-5.1, -3.8, 42.49], [1.67, -6.14, 40.47], [-3.74, -6.14, 38.44], [-5.1, -3.8, 37.54], [-3.74, -6.14, 35.54], [-5.1, -3.8, 34.64], [1.67, -6.13, 32.58], [-3.78, -6.06, 30.58], [-5.33, -3.94, 29.18], [-3.75, -1.45, 50.98], [-1.04, -6.14, 50.41], [-6.45, -1.45, 48.3], [-3.74, -1.45, 46.3], [-1.04, -6.14, 45.39], [-3.74, -1.45, 43.39], [-1.04, -6.14, 42.49], [-6.45, -1.45, 40.47], [-3.74, -1.45, 38.44], [-1.04, -6.14, 37.54], [-3.74, -1.45, 35.54], [-1.04, -6.14, 34.64], [-6.49, -1.46, 32.56], [-3.75, -1.51, 30.56], [-1.12, -6.23, 29.58], [0.31, -3.8, 50.98], [-1.04, -1.45, 50.41], [-2.39, -3.8, 48.3], [0.31, -3.8, 46.3], [-1.04, -1.45, 45.39], [0.31, -3.8, 43.39], [-1.04, -1.45, 42.49], [-2.39, -3.8, 40.47], [0.31, -3.8, 38.44], [-1.04, -1.45, 37.54], [0.31, -3.8, 35.54], [-1.04, -1.45, 34.64], [-2.37, -3.81, 32.7], [0.28, -3.85, 30.54], [-0.72, -1.4, 29.52]], "largest_force_eV_per_A": 0.033}, "notes_on_the_results": {"warnings": ["AgBr's bare levels, and so the dipole, are those of its partly filled plane, and may be far from a real surface's. So may the line-up, where the crystals hardly bond.", "The joined cell has rearranged, moving an atom of Ag in AgBr by 1.2 Å, and another search could end elsewhere.", "Alone, the slab of AgBr has rearranged, moving an atom of Ag by 1.8 Å. Its bare levels are that slab's, and the work is measured against it."]}, "run_times": ["structure search with the learned potential PET-MAD and D3 (101 atoms): 133 s on 16 vCPUs (AMD EPYC).", "r²SCAN+rVV10 potentials and edges of a bulk crystal in our DFT code, 2 runs (2 to 5 atoms): 5 to 6 s each on 16 vCPUs (AMD EPYC).", "HSE06 band edges of a bulk crystal in our DFT code, 2 runs (2 to 5 atoms): 5 to 12 s each on 16 vCPUs (AMD EPYC).", "r²SCAN+rVV10 relaxation of a slab in our DFT code, 6 runs (45 to 101 atoms): 21 to 586 s each on 16 vCPUs (AMD EPYC).", "r²SCAN+rVV10 single point of a slab in our DFT code, 5 runs (45 to 101 atoms): 35 to 261 s each on 16 vCPUs (AMD EPYC)."]}